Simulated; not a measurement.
{"reaction": "Ni(iPr-dad)2 + OH → Ni(CH3CH(CH2)NCHCHNCH(CH3)CH3)(iPr-dad) + H2O", "what": "Abstraction in the gas: OH takes H from C.", "abbreviations": {"iPr-dad": "1,4-diisopropyl-1,4-diazabutadiene, C8H16N2"}, "about": "One reaction of two uncharged molecules in the gas. The first is a precursor for atomic layer or chemical vapour deposition, a fragment of one or the product of its earlier exchanges, and the other a co-reactant, etchant, by-product or radical that it may meet. Such reactions run where doses overlap, and are only analogues of those on a surface. The reaction was listed by rule, so the same pair may react faster in another way, and its molecules may never have been made. Each is taken as a monomer, though some, such as BH3 and many of Al's, dimerise. Formulas show which atoms are joined, and no multiple bonds.", "method": {"program": "PySCF 2.15.1, in Gaussian basis sets with density fitting. Elements beyond Kr have scalar-relativistic core potentials, and lighter ones no relativity.", "search": "The learned potential OrbMol-v2 searched each molecule's shapes, conformers and spins. It sought the path from random guesses with the bonds half made, and by drawing the free molecules together, and followed each saddle down on both sides. Isomers of one complex are taken to interconvert freely.", "structures": "The lowest few forms of each molecule and the lowest path's saddles were relaxed in ωB97X-D3(BJ), in def2-TZVP with def2-SVP on C and H. So were that path's intermediates, and the reactants' complex and the deepest one where the potential binds them by over 34 kJ/mol, in one whole spin. That functional also gave the harmonic vibrations (by finite differences), the dipoles, the Mayer bond orders and the Hirshfeld charges, whose free atoms are spherical, spin-restricted Hartree–Fock ones. A structure that is marked as repeated is ωB97X-V's instead, as are its vibrations.", "energies": "Single points on those structures in def2-TZVPD, with no counterpoise correction. ωB97M-V is the main method, and each molecule has the spin that is lowest in it. Open shells are unrestricted, and so is a singlet saddle, pair's complex or molecule with a partly filled d shell, where ωB97X-D3(BJ) finds that lower. Those states were tested for stability only in that functional, from which the others start. The d⁰ molecules of Cr, Ru and Os were tested too, unless a doubt says otherwise, but are taken as open shells only where all four functionals prefer that by 8 kJ/mol or more, since exact exchange favours it. Other singlet molecules are restricted and untested. r²SCAN has no exact exchange, and usually puts barriers too low. Spin–orbit coupling is left out, but for the levels of free O, OH and halogen atoms, which are from separate first-order PBE0 runs in our DFT code.", "thermal_terms": "Ideal gases at 1 bar, of rigid rotors with unscaled harmonic vibrations, each in one conformer. The entropy of modes under about 100 cm⁻¹ is damped by Grimme's formula. All the methods share these terms.", "rates": "Transition-state theory from the free reactants over each saddle, with Eckart's tunnelling. That is in series with their meeting, as hard spheres 5 Å across, and with the products' parting, by detailed balance with such a meeting (or for a single product, with its falling apart at kT/h). They're forward rates, in the limit of high pressure, with any complex in a steady state. An error of 10 kJ/mol changes one eightfold at 300 °C. The shared entropies' error can be tenfold too, and isn't in the spread."}, "known_errors": ["Against measurements on small molecules, ωB97M-V missed three of our five marks. Its reaction enthalpies are off by 7 kJ/mol on average (8%) in 27 cases with no transition metal, which passed, and by 20 (24%) in 14 with one, which missed. Its 16 rates of abstraction are off threefold on average, which passed. Its 12 other rates are off twentyfold, and their changes between like cases by 106%, which missed. The worst are its only two of transition metals: Ti(NMe2)4 with NH3 is ten million times too slow, for no known reason, and Fe(CO)4 with H2, which changes spin, 20,000 times too fast. Its 20 activation energies are off by 7 kJ/mol (42%), which missed. In that order CCSD(T), which lacks that Ti case, is off by 6%, 16%, elevenfold, eightfold and 21%. Four more cases have no calculated rate. Nearly all the rates are of silanes and germanes, and none is of Mo, W, Ru, Rh or Ir, nor of an exchange between centres, a silylation, an addition to an oxo or a transfer of O.", "In 47 random cases with a rate, most of them small, a separate search from other random starts gave one over ten times higher in 1 (2%), by 300,000 times, and over ten times lower in 2.", "DFT refines only the potential's lowest saddle for a stage, unless that fails. "], "molecules": {"Ni(iPr-dad)2": {"repeated": "So it was repeated in ωB97X-V, which gave any structure and vibrations here. ", "spin": "singlet", "other_spins_over_it_kJ_mol": {"triplet, as one determinant that mixes spins (⟨S²⟩ is 2.83 in ωB97M-V), so the pure spin's gap can be far from this": {"ωB97M-V": 21.5, "PW6B95-D3(BJ)": 21.8, "PBE0-D3(BJ)": 19.7, "r²SCAN-D4": 34.6}}, "reacting_bonds": ["C–H 1.10 Å, order 0.97"], "charges_e": ["Ni +0.24", "C -0.12"], "dipole_D": 0.12, "symmetry_number": 1}, "OH": {"spin": "doublet", "dipole_D": 1.75, "symmetry_number": 1}, "Ni(CH3CH(CH2)NCHCHNCH(CH3)CH3)(iPr-dad)": {"spin": "doublet", "other_spins_over_it_kJ_mol": {"quartet": {"ωB97M-V": 16.2, "PW6B95-D3(BJ)": 13.8, "PBE0-D3(BJ)": 7.6, "r²SCAN-D4": 35.0}}, "charges_e": ["Ni +0.10"], "dipole_D": 3.79, "symmetry_number": 1}, "H2O": {"spin": "singlet", "reacting_bonds": ["O–H 0.96 Å, order 1.00"], "dipole_D": 2.05, "symmetry_number": 2}}, "reaction_enthalpy_at_298_K_kJ_mol": {"ωB97M-V": -67.9, "PW6B95-D3(BJ)": -63.6, "PBE0-D3(BJ)": -49.5, "r²SCAN-D4": -64.2, "range": "18.4 kJ/mol, 30% of their mean size", "signs": "agree"}, "of_which_zero_point_kJ_mol": 14.9, "reaction_entropy_at_298_K_J_mol_K": -17.6, "ωB97M-V_reaction_free_energy_at_1_bar_kJ_mol": {"100 °C": -61.6, "200 °C": -60.2, "300 °C": -58.7, "400 °C": -57.2}, "paths": [{"whole_spin": "doublet", "tries": 224, "path": "The lowest found. A lower one may exist.", "stages": [{"imaginary_mode_cm-1": "175i", "enthalpy_over_the_free_reactants_at_298_K_kJ_mol": {"ωB97M-V": -47.6, "PW6B95-D3(BJ)": -55.8, "PBE0-D3(BJ)": -44.5, "r²SCAN-D4": -46.3, "range": "11.3 kJ/mol, 23% of their mean size", "signs": "agree"}, "of_which_zero_point_kJ_mol": 10.8, "entropy_at_298_K_J_mol_K": -161.6, "parting": ["C–H 1.74 Å, order 0.33"], "forming": ["O–H 1.05 Å, order 0.76"], "charge_on_the_first_reactants_atoms_e": 0.21, "spin_on_them": 0.99, "structure_Å": "Ni 0.00 0.00 0.00; C -2.49 -1.95 2.67; H -3.12 -2.53 1.98; H -2.82 -0.90 2.62; H -2.67 -2.32 3.70; C -1.01 -2.07 2.30; H -0.73 -3.14 2.38; C -0.14 -1.28 3.26; H -0.29 -1.63 4.29; H 0.93 -1.39 3.01; H -0.39 -0.21 3.22; N -0.80 -1.65 0.91; C -1.07 -2.56 -0.01; H -1.42 -3.56 0.26; C -0.89 -2.21 -1.37; H -1.13 -2.93 -2.17; N -0.43 -1.00 -1.65; C -0.27 -0.67 -3.07; H -0.66 -1.51 -3.66; C -1.09 0.57 -3.41; H -0.99 0.82 -4.48; H -0.76 1.43 -2.82; H -2.16 0.41 -3.20; C 1.21 -0.50 -3.41; H 1.33 -0.26 -4.47; H 1.77 -1.42 -3.19; H 1.63 0.32 -2.81; C 2.54 -2.21 0.33; H 1.89 -2.23 -0.56; H 3.39 -2.88 0.16; H 1.95 -2.60 1.18; C 3.03 -0.79 0.60; H 3.66 -0.79 1.51; C 3.84 -0.24 -0.56; H 3.23 -0.20 -1.47; H 4.72 -0.88 -0.75; H 4.19 0.78 -0.35; N 1.88 0.09 0.84; C 1.98 1.04 1.68; H 2.91 1.22 2.24; C 0.82 1.93 1.86; H 0.92 2.89 2.36; N -0.27 1.53 1.32; C -1.43 2.43 1.11; H -1.25 3.37 1.67; C -2.69 1.75 1.62; H -2.86 0.81 1.07; H -2.63 1.52 2.70; H -3.56 2.41 1.45; C -1.34 2.60 -0.38; H -1.21 3.65 -0.69; H 0.28 2.29 -0.94; H -2.18 2.13 -0.92; O 1.28 2.11 -1.18; H 1.38 2.46 -2.08"}], "lowest_complexes_found": [{"what": "the reactants' complex", "enthalpy_over_the_free_reactants_at_298_K_kJ_mol": {"ωB97M-V": -206.3, "PW6B95-D3(BJ)": -198.7, "PBE0-D3(BJ)": -184.7, "r²SCAN-D4": -174.0, "range": "32.3 kJ/mol, 17% of their mean size", "signs": "agree"}, "entropy_at_298_K_J_mol_K": -132.1, "parting": ["C–H 1.10 Å, order 0.96"], "forming": ["O–H 3.02 Å, order 0.00"], "other_bonds_between_the_two": ["Ni–O 1.86 Å, order 0.82"], "charge_on_the_first_reactants_atoms_e": 0.33, "spin_on_them": 0.89}]}], "rates": {"°C": [100, 200, 300, 400], "log10_rate_constant_cm3_per_molecule_and_s": {"ωB97M-V": [-9.3, -9.6, -10.1, -10.5], "PW6B95-D3(BJ)": [-9.3, -9.3, -9.5, -9.9], "PBE0-D3(BJ)": [-9.3, -9.8, -10.3, -10.7], "r²SCAN-D4": [-9.3, -9.6, -10.2, -10.6], "range": [0.0, 0.5, 0.8, 0.8]}, "ωB97M-V_log10_chance_per_collision": [0.0, -0.3, -0.9, -1.4], "ωB97M-V_limited_at_300_°C_by": "a saddle", "ωB97M-V_tunnelling_factor_at_the_highest_saddle": [1.0, 1.0, 1.0, 1.0]}, "doubts": ["Some of these results are doubtful; see the notes after them."], "notes_on_the_results": {"doubts": ["Ni(iPr-dad)2 mixes spins (⟨S²⟩ is 1.64 in ωB97M-V, for 0), so one determinant describes it poorly, and nothing was projected out.", "In ωB97X-D3(BJ) Ni(CH3CH(CH2)NCHCHNCH(CH3)CH3)(iPr-dad) has a doublet form at least 81 kJ/mol lower, in which a new C–C bond has formed, so it may not last.", "The doublet saddle mixes spins (⟨S²⟩ is 1.59 in ωB97M-V, for 0.75), so one determinant describes it poorly, and nothing was projected out.", "A complex mixes spins (⟨S²⟩ is 1.58 in ωB97M-V, for 0.75), so one determinant describes it poorly, and nothing was projected out.", "Its highest saddle lies below the free reactants in electronic energy, where transition-state theory overstates the rate. No barrier was sought on the way into the complex before it.", "At 100 °C and 1 bar a complex's free energy in ωB97M-V is 95 kJ/mol under both the free reactants' and the products'. So once collisions have cooled it the pair can be held there, and the products may come far more slowly than this rate, which counts only free reactants."]}, "run_times": ["search over shapes, conformers and spins, with the learned potential OrbMol-v2, 2 runs (52 to 53 atoms): 805 to 1,147 s each on 16 vCPUs (AMD EPYC).", "a molecule's relaxations in PySCF, with no result as it passed its time limit, 2 runs: 60,004 s each on 32 vCPUs (AMD EPYC).", "ωB97X-D3(BJ) relaxations and vibrations, and single points in four functionals, in PySCF, 2 runs (52 to 53 atoms): 46,804 to 56,737 s each on 60 vCPUs (Intel Xeon).", "search over shapes, conformers and spins, with the learned potential OrbMol-v2, 2 runs (2 to 3 atoms): 9 to 13 s each on 4 vCPUs (Intel Xeon).", "ωB97X-D3(BJ) relaxations and vibrations, and single points in four functionals, in PySCF, 2 runs (2 to 3 atoms): 7 to 18 s each on 4 vCPUs (AMD EPYC).", "search for a reaction's path, with the learned potential OrbMol-v2 (55 atoms): 9,499 s on 16 vCPUs (AMD EPYC).", "a saddle search in PySCF, with no result as it passed its time limit: 60,004 s on 32 vCPUs (AMD EPYC).", "ωB97X-D3(BJ) saddle search and vibrations, and single points in four functionals, in PySCF (55 atoms): 34,044 s on 60 vCPUs (Intel Xeon).", "a complex's relaxation in PySCF, with no result as it passed its time limit: 60,004 s on 32 vCPUs (AMD EPYC).", "ωB97X-D3(BJ) relaxation of a complex, its vibrations, and single points in four functionals, in PySCF (55 atoms): 55,061 s on 60 vCPUs (Intel Xeon).", "search for a reaction's path, with the learned potential OrbMol-v2 (55 atoms): 5,717 s on 32 vCPUs (AMD EPYC).", "a repeat in ωB97X-V in PySCF, with no result as it passed its time limit: 60,004 s on 32 vCPUs (AMD EPYC).", "ωB97X-V relaxations and vibrations, and single points in four functionals, in PySCF (53 atoms): 39,902 s on 60 vCPUs (Intel Xeon)."]}